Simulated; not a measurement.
{"property": "nucleation of a metal on a surface: a small cluster", "metal": "Re", "atoms": 2, "substrate": "W(110), with half a layer of O in threefold hollows (2×1)", "series": ["Re clusters on W(110), with half a layer of O in threefold hollows (2×1), by the number of atoms", "Clusters of 2 atoms on W(110), with half a layer of O in threefold hollows (2×1), by the metal", "Clusters of 2 Re atoms, by the substrate"], "slab": "The slab was cut from the bulk crystal, with 4 atomic layers. The lowest 2 are held at the bulk's places. Its cell has 72 atoms.", "method": "Plane-wave PAW DFT, with a dipole correction, a 3×3 k-mesh and 0.15 eV of Gaussian smearing, from which the energies are extrapolated to none. r²SCAN+rVV10 (cutoff 570 eV) chose the structures. RPBE (510 eV) and PBEsol (510 eV) relaxed those again wherever they give a value, with no wider search. All are on r²SCAN+rVV10's lattice. In the DFT code each final energy had a search for lower electronic states with collinear spins, which doesn't try every magnetic order. There is no spin–orbit, zero-point or thermal term, and no vibrations were calculated. The free atom is in each method's lowest state, which needn't be the real atom's.", "search": "The learned potentials PET-MAD-S v1.6.0 and PET-OMat-S v1.0.0 (with D3) and a third one relaxed 486 random, grown and altered starts, some of them as deep as the lone adatom, and any that split or came within 4.3 Å of its periodic image was dropped. r²SCAN+rVV10 at 450 eV on a 2×2 k-mesh shifted off Γ began to relax 15 of their low structures, and went on with 4, of which 2 had the full settings. A potential also chose some of the relaxations' steps, but every structure here ends on DFT's own forces (at most 0.06 eV/Å, or 0.08 in the other relaxed methods). The lone adatom was relaxed from a structure that another search had found.", "definitions": "On the learned potentials most of this metal's clusters break bonds of this surface, so flat and heaped ones aren't compared. The energies are of the lowest structure that was met by relaxing clusters onto the surface, and include any reaction, so the binding against free atoms is only a lower bound. A positive binding is a gain.", "known_errors": "This method missed our own marks against measurements. In r²SCAN+rVV10, dimers' binding on metals had a median error of 47% (0.09 eV; always guessing the measured median gives 34%), too strong in 6 of 14, with the right sign in 10 of 11 changes over 0.1 eV. Lone atoms' binding, nearly all on metals, had a median error of 26% (0.53 eV; always guessing the measured median gives 15%), too strong in 21 of 26, with the right sign in 48 of 62 changes over 0.1 eV. Whether the flat cluster of six is the lower gave the observed wetting in 50 of 59 pairs, and wrongly said 'wets' in 9 and 'does not wet' in 0, while guessing that metals alone are wetted gets 50. No nitride, silica or passivated face was among these. A search of twice the effort from another seed, on 5 random pairs of this sort, ended over 0.1 eV lower for 3 of 10 structures and as much higher for 1 (by at most 0.6 eV, or 4% of that one's binding against free atoms).", "doubts": ["Some of these results are doubtful; see the notes after them."], "energies_eV": {"binding per atom, against lone adatoms": {"r²SCAN+rVV10": 0.89, "RPBE": 0.64, "PBEsol": 0.82}, "energy per atom over the bulk metal": {"r²SCAN+rVV10": 1.65, "RPBE": 1.34, "PBEsol": 1.66}, "binding per atom, against free atoms": {"r²SCAN+rVV10": 6.31, "RPBE": 5.7, "PBEsol": 7.13}}, "agreement_on_the_sign": {"binding per atom, against lone adatoms": "all 3 methods agree"}, "structures_in_r²SCAN+rVV10": {"surface_cell_ang": [[10.95, 0.0], [-3.65, 10.32]], "lowest": {"shape": "a line", "distances_between_neighbours_ang": [2.78], "each_atom's_nearest_in_the_slab_ang": ["O 1.79, O 1.89", "O 1.91, O 2.08"], "heights_over_the_clean_slab's_highest_atom_but_H_ang": [0.83, 0.69], "slab_bonds_parted": {"O–W": 5}, "largest_move_of_a_slab_atom_but_H_ang": 2.25, "bader_charge_e": 1.08, "atoms'_Hirshfeld_moments_muB": [0.0, 0.0], "moment_of_the_cell_muB": 0.0, "work_function_eV": 4.93, "binding_within_the_cluster_lifted_off_and_frozen_eV": 1.27, "binding_of_that_frozen_cluster_to_the_slab_eV": 11.34, "distance_to_its_periodic_image_ang": 8.2, "atoms_from_its_middle_ang": ["Re 0.55 -1.27 0.07", "Re -0.55 1.27 -0.07"], "nearest_slab_atoms_ang": ["O 2.05 -2.21 0.31", "O -0.49 -0.17 1.19", "O -0.83 3.26 -0.60", "W -1.40 -0.04 -1.97", "W 1.40 0.01 -1.90", "W 0.57 2.54 -1.98", "W -0.51 -2.58 -1.92", "W -2.30 2.53 -1.91", "W 2.34 -2.67 -1.71"]}}, "lone_adatom": {"binding_against_the_free_atom_eV": {"r²SCAN+rVV10": 5.42, "RPBE": 5.06, "PBEsol": 6.31}, "in_r²SCAN+rVV10": {"each_atom's_nearest_in_the_slab_ang": ["O 1.83, O 1.86"], "heights_over_the_clean_slab's_highest_atom_but_H_ang": [0.65], "slab_bonds_parted": {"O–W": 4}, "largest_move_of_a_slab_atom_but_H_ang": 1.81, "bader_charge_e": 0.69, "atoms'_Hirshfeld_moments_muB": [0.0], "moment_of_the_cell_muB": 0.0, "work_function_eV": 5.15}}, "free_atom's_unpaired_electrons": {"r²SCAN+rVV10": 5.0, "RPBE": 5.0, "PBEsol": 5.0}, "bulk_metal_cohesive_energy_eV": {"r²SCAN+rVV10": 7.96, "RPBE": 7.05, "PBEsol": 8.79}, "clean_slab_in_r²SCAN+rVV10": {"work_function_eV": 5.13}, "notes_on_the_results": {"doubts": ["On the learned potentials, bonds of the slab parted under 100% of the clusters of four that were let down on it. Such structures are many, so a lower one may well have been missed, for the lone adatom too."]}, "run_times": ["relaxations with a learned potential, and not DFT, 3 runs (73 to 74 atoms): 5 to 9 s each on one shared H100.", "search for a cluster's structures on the learned potential PET-MAD-S v1.6.0, 2 runs (73 to 74 atoms): 208 to 571 s each on 8 vCPUs (AMD EPYC, Intel Xeon).", "search for a cluster's structures on the learned potential PET-OMat-S v1.0.0, 2 runs (73 to 74 atoms): 135 to 490 s each on 8 vCPUs (AMD EPYC, Intel Xeon).", "r²SCAN+rVV10 points of a first look at a cluster, in the DFT code, 8 runs (73 to 74 atoms): 14 to 20 s each on one H100.", "r²SCAN+rVV10 points of a first look at a cluster (first steps chosen on PET-MAD-S v1.6.0, corrected to them), in the DFT code, 9 runs (73 to 74 atoms): 20 to 28 s each on one H100.", "r²SCAN+rVV10 points of a first look at a cluster (first steps chosen on PET-OMat-S v1.0.0, corrected to them), in the DFT code, 5 runs (73 to 74 atoms): 21 to 27 s each on one H100.", "r²SCAN+rVV10 points that relax a cluster (first steps chosen on PET-OMat-S v1.0.0, corrected to them), in the DFT code (74 atoms): 19 s on one H100.", "r²SCAN+rVV10 points that relax a cluster (first steps chosen on PET-MAD-S v1.6.0, corrected to them), in the DFT code, 3 runs (73 to 74 atoms): 21 to 85 s each on one H100.", "r²SCAN+rVV10 points that relax a cluster, with the search for lower states (first steps chosen on PET-MAD-S v1.6.0, corrected to them), in the DFT code, 3 runs (73 to 74 atoms): 60 to 107 s each on one H100.", "search for a cluster's structures at the lone adatom's depth, on the learned potential PET-MAD-S v1.6.0, 2 runs (74 atoms): 72 to 84 s each on 16 vCPUs (Intel Xeon).", "search for a cluster's structures at the lone adatom's depth, on the learned potential PET-OMat-S v1.0.0, 2 runs (74 atoms): 73 to 222 s each on 16 vCPUs (AMD EPYC, Intel Xeon).", "RPBE points that relax a cluster, with the search for lower states (first steps chosen on PET-MAD-S v1.6.0, corrected to them), in the DFT code, 2 runs (73 to 74 atoms): 37 to 56 s each on one H100.", "PBEsol points that relax a cluster, with the search for lower states (first steps chosen on PET-MAD-S v1.6.0, corrected to them), in the DFT code, 2 runs (73 to 74 atoms): 34 to 49 s each on one H100.", "r²SCAN+rVV10 single points of a cluster lifted off its slab, with the search for lower states, in the DFT code (2 atoms): 15 s on one H100.", "r²SCAN+rVV10 relaxation of a clean slab (72 atoms): 1,632 s on 16 vCPUs (Intel Xeon).", "test of whether clusters break a slab's bonds, on the learned potential PET-MAD-S v1.6.0 (76 atoms): 152 s on 4 vCPUs (AMD EPYC).", "test of whether clusters break a slab's bonds, on the learned potential PET-OMat-S v1.0.0 (76 atoms): 137 s on 4 vCPUs (AMD EPYC).", "drawing of a cluster's random starts, 5 runs (73 to 75 atoms): 3 s each on 4 vCPUs (AMD EPYC).", "r²SCAN+rVV10 points that relax a cluster, with the search for lower states, in the DFT code, 2 runs (73 atoms): 43 to 67 s each on one H100.", "RPBE relaxation of a clean slab, 2 runs (72 atoms): 111 to 597 s each on 16 vCPUs (Intel Xeon).", "PBEsol relaxation of a clean slab, 2 runs (72 atoms): 80 to 734 s each on 16 vCPUs (AMD EPYC, Intel Xeon).", "RPBE points that relax a cluster, with the search for lower states, in the DFT code (73 atoms): 31 s on one H100.", "PBEsol points that relax a cluster, with the search for lower states, in the DFT code (73 atoms): 35 s on one H100.", "r²SCAN+rVV10 single point of a clean slab, with the search for lower states, in the DFT code (72 atoms): 975 s on 16 vCPUs (AMD EPYC).", "r²SCAN+rVV10 states of a free atom in the DFT code (1 atoms): 43 s on 8 vCPUs (AMD EPYC).", "r²SCAN+rVV10 relaxation of a bulk metal in the DFT code (2 atoms): 18 s on 8 vCPUs (AMD EPYC).", "RPBE single point of a clean slab, with the search for lower states, in the DFT code (72 atoms): 310 s on 16 vCPUs (AMD EPYC).", "RPBE states of a free atom in the DFT code (1 atoms): 13 s on 8 vCPUs (AMD EPYC).", "RPBE relaxation of a bulk metal in the DFT code (2 atoms): 11 s on 8 vCPUs (AMD EPYC).", "PBEsol single point of a clean slab, with the search for lower states, in the DFT code (72 atoms): 642 s on 16 vCPUs (AMD EPYC).", "PBEsol states of a free atom in the DFT code (1 atoms): 14 s on 8 vCPUs (AMD EPYC).", "PBEsol relaxation of a bulk metal in the DFT code (2 atoms): 11 s on 8 vCPUs (AMD EPYC)."]}